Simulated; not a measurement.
{"material": "I4/mmm La₂O₂Te(101) on Cmc2₁ Ag₂GeS₃(100)", "family": "junctions of semiconductors and insulators", "design": {"substrate": "Ag2GeS3", "film": "La2O2Te", "fit": 1}, "method": "One abrupt interface between two stoichiometric slabs in vacuum, at 0 K, with the film strained to the substrate. Indices are on the axes of each space group's standard setting. Each crystal was relaxed beforehand in r²SCAN+rVV10 in VASP. The learned potential PET-MAD ranked its faces and endings, and with D3 chose the arrangement, and but for magnetic metals and some other magnets set the film's thinning and inner displacements and each slab's far face, which DFT holds as they are. r²SCAN+rVV10 in our DFT code (PAW, 480 eV, dipole correction) relaxed up to 6 Å on each side of the interface, and the same atoms of each slab alone, for up to three pairs of endings. The values are those of the pair with the highest work of separation less the cost of its two cuts, which is the potential's less what the bare slabs gain in DFT. Band edges are those of the unstrained bulk crystals in HSE06, plus any spin–orbit shift from r²SCAN in VASP, lined up by the atoms' potentials in each slab's middle, and followed to the interface along any field there.", "check_against_measurements": {"summary": "The valence offsets were compared with published measurements on 103 pairs, whatever face was measured, and the conduction offsets on 40, many of them derived from measured gaps. They were 0.91 and 0.93 eV off (root mean square). Half of the valence offsets were within 0.38 eV, but 19 missed by over 1 eV, and the worst by 3.9 eV. Sorted afterwards, those with a face that is said to be made neutral by a partly filled plane, or with a warning of a field, did no better than predicting no change, and those with a gap of over 6 eV were about 1.2 eV off. The work and the dipole are unchecked. About a fifth of the library was added after this comparison: most of its magnets, ordered alloys and semimetals, every crystal of over 24 atoms, and those with Pr, Nd or a noble gas.", "properties": {"valence offset": {"bar": "missed, with a mean error in a change of 0.92 eV, against a bar of 0.35 and 1.76 for predicting no change", "least_change_taken_as_resolved": "0.95 eV"}, "conduction offset": {"bar": "missed, with a mean error in a change of 0.70 eV, against a bar of 0.35 and 1.42 for predicting no change", "least_change_taken_as_resolved": "0.95 eV"}}}, "known_limit": "Our DFT code often warns that a k-mesh, which is shifted off Γ, lacks the crystal's symmetry. For 107 bulk crystals with that warning, the HSE06 gaps were within 0.1 eV of VASP's. Its effect on the slabs is untested.", "warnings": ["Nothing tests how far the two crystals would react in time, or whether this interface could be grown. Other faces, endings or oxygen contents can give very different values."], "caution": "Some of these results are doubtful; see the notes after them.", "substrate": {"formula": "Ag2GeS3", "space_group": "Cmc2_1", "lattice_lengths_A": [11.71, 6.995, 6.43], "face": "(100)", "cells_in_the_ending": 1, "outer_planes_before_relaxing": "Ag₂S₂, Ge₂S₂ at 1.8 Å", "on_the_relaxed_bare_face": "each element's outermost atom lies at a depth of 0.0 Å for S, 0.7 Å for Ag and 1.9 Å for Ge", "hse06_gap_eV": 1.62, "r2scan_rvv10_gap_without_spin_orbit_coupling_eV": 0.92, "spin_orbit_coupling_included": true, "bare_ionisation_energy_eV": 6.19, "bare_electron_affinity_eV": 4.57}, "film": {"formula": "La2O2Te", "space_group": "I4/mmm", "lattice_lengths_A": [4.113, 4.113, 13.07], "face": "(101)", "cells_in_the_ending": 1, "outer_planes_before_relaxing": "La, O at 0.4 Å, Te at 1.3 Å, O at 2.3 Å", "on_the_relaxed_bare_face": "each element's outermost atom lies at a depth of 0.0 Å for La, 0.1 Å for O and 1.0 Å for Te", "note": "The lattice lengths are the unstrained crystal's, and the bare levels the strained film's.", "hse06_gap_eV": 2.62, "r2scan_rvv10_gap_without_spin_orbit_coupling_eV": 2.46, "spin_orbit_coupling_included": true, "bare_ionisation_energy_eV": 3.29, "bare_electron_affinity_eV": 0.67}, "fit": "3 cells of La₂O₂Te(101) on 2 of Ag₂GeS₃(100), with [13-1] along [01-1], in 90.0 Å² and 171 atoms; the film is strained by +4.2% and +2.1% in the plane and −1.5% along its normal", "values": {"valence_offset_eV": 0.46, "conduction_offset_eV": 1.46, "work_of_separation_J_per_m2": 0.83, "shortest_distance_across_A": 2.29, "interface_dipole_eV": -2.44, "alignment": "staggered (type II), with the lower conduction edge in Ag₂GeS₃ and the higher valence edge in La₂O₂Te"}, "standard_errors": {}, "definitions": {"valence_offset_eV": "The film's valence edge less the substrate's.", "conduction_offset_eV": "The film's conduction edge less the substrate's.", "work_of_separation_J_per_m2": "The energy to part the interface into two relaxed slabs, with the film still strained.", "shortest_distance_across_A": "The shortest distance between an atom of the substrate and one of the film.", "interface_dipole_eV": "How far joining raises the film's levels against the substrate's, from where a common vacuum level puts them."}, "search": ["the learned potential PET-MAD, with D3's dispersion, relaxed 32 placings, and has a work of separation of 0.82 J/m² for this one", "Ag₂GeS₃ ends, before relaxing and in one cell of its face, in Ag₂S₂, Ge₂S₂ at 1.8 Å", "La₂O₂Te ends, before relaxing and in one cell of its face, in La, O at 0.4 Å, Te at 1.3 Å, O at 2.3 Å"], "other_endings": [], "bonding": "shortest distance across 2.29 Å (O–Ag, the film's atom first); contacts within 1.17 times their covalent radii and 0.7 Å of both atoms' shortest: O–Ag 1.1 per nm² at 2.29 Å, Te–Ag 4.4 per nm² at 2.78–2.94 Å, La–S 6.7 per nm² at 2.96–3.51 Å, La–Ag 1.1 per nm² at 3.45 Å", "structure": {"cell_A": [[6.43, 6.995, 0.0], [-6.43, 6.995, 0.0], [0.0, 0.0, 56.0]], "symbols": "S S Ag Ag Ge Ge S S Ag Ag S S S S Ag Ag Ge Ge S S Ag Ag S S S S Ag Ag Ge Ge S S Ag Ag S S S S Ag Ag Ge Ge S S Ag Ag S S S S Ag Ag Ge Ge S S Ag Ag S S S S Ag Ag Ge Ge S S Ag Ag S S S S Ag Ag Ge Ge S S Ag Ag S S S S Ag Ag Ge Ge S S Ag Ag S S La O Te O La La O Te O La La O Te O La La O Te O La La O Te O La La O Te O La La O Te O La La O Te O La La O Te O La La O Te O La La O Te O La La O Te O La La O Te O La La O Te O La La O Te O La", "substrate_atoms": 96, "positions_from_the_learned_potential_A": [[0.73, 2.04, 7.55], [3.94, 4.96, 7.55], [-3.41, 9.76, 8.2], [-0.21, 11.22, 8.2], [3.42, 5.89, 9.43], [0.21, 1.11, 9.44], [1.1, 6.01, 9.5], [-2.12, 7.98, 9.51], [0.01, 11.47, 11.29], [-3.21, 9.52, 11.28], [3.96, 4.89, 11.3], [0.74, 2.11, 11.3], [0.72, 5.64, 13.47], [-2.5, 8.35, 13.47], [3.21, 5.96, 13.51], [-0.01, 8.03, 13.51], [-3.03, 9.37, 15.32], [0.18, 4.62, 15.32], [1.06, 2.51, 15.32], [-2.15, 11.48, 15.32], [-0.01, 8.03, 17.12], [3.21, 5.96, 17.12], [-2.5, 8.35, 17.16], [0.72, 5.64, 17.16], [0.72, 2.14, 19.33], [3.93, 4.86, 19.33], [-3.22, 9.46, 19.37], [-0.01, 11.53, 19.37], [3.4, 5.87, 21.17], [0.18, 1.12, 21.17], [1.06, 6.01, 21.17], [-2.15, 7.98, 21.17], [-0.01, 11.53, 22.97], [-3.22, 9.46, 22.97], [3.93, 4.86, 23.02], [0.72, 2.14, 23.02], [0.66, 5.55, 25.19], [-2.42, 8.29, 25.14], [3.07, 6.24, 25.01], [0.15, 8.02, 25.27], [-2.89, 9.42, 26.92], [0.35, 4.61, 27.11], [1.15, 2.45, 27.16], [-2.08, 11.56, 26.75], [-0.21, 6.73, 30.36], [3.99, 5.66, 29.11], [-2.31, 8.62, 28.86], [1.33, 5.71, 28.71], [0.73, 9.04, 7.55], [-2.49, 4.96, 7.55], [3.02, 9.76, 8.2], [-0.21, 4.23, 8.2], [-3.01, 5.89, 9.43], [0.21, 8.1, 9.44], [-5.33, 6.01, 9.5], [4.32, 7.98, 9.51], [0.01, 4.48, 11.29], [3.22, 9.52, 11.28], [-2.47, 4.89, 11.3], [0.74, 9.1, 11.3], [0.72, 12.63, 13.47], [3.93, 8.35, 13.47], [-3.22, 5.96, 13.51], [-0.01, 1.04, 13.51], [3.4, 9.37, 15.32], [0.18, 11.61, 15.32], [1.06, 9.5, 15.32], [-2.15, 4.49, 15.32], [-0.01, 1.04, 17.12], [-3.22, 5.96, 17.12], [3.93, 8.35, 17.16], [0.72, 12.63, 17.16], [0.72, 9.13, 19.33], [-2.5, 4.86, 19.33], [3.21, 9.46, 19.37], [-0.01, 4.53, 19.37], [-3.03, 5.87, 21.17], [0.18, 8.12, 21.17], [-5.37, 6.01, 21.17], [4.28, 7.98, 21.17], [-0.01, 4.53, 22.97], [3.21, 9.46, 22.97], [-2.5, 4.86, 23.02], [0.72, 9.13, 23.02], [0.97, 12.61, 25.09], [4.08, 8.5, 25.18], [-2.94, 5.82, 25.48], [0.14, 0.97, 25.24], [3.4, 9.33, 27.05], [0.25, 11.58, 26.84], [1.07, 9.46, 27.19], [-2.01, 4.42, 27.49], [0.05, 1.06, 29.11], [-3.4, 6.43, 28.52], [3.93, 8.18, 28.83], [0.69, 12.58, 28.74], [2.1, 7.32, 48.45], [4.24, 6.37, 48.29], [2.1, 2.82, 47.45], [2.1, 6.58, 46.38], [4.24, 5.44, 46.14], [-2.19, 8.36, 44.79], [4.24, 7.2, 44.5], [2.1, 3.97, 43.54], [-2.19, 7.76, 42.58], [4.24, 6.66, 42.21], [-2.19, 9.54, 41.01], [-4.33, 8.43, 40.65], [2.1, 5.23, 39.68], [-2.19, 9.02, 38.71], [-4.34, 7.92, 38.35], [-2.19, 10.8, 37.14], [2.1, 2.7, 36.79], [2.1, 6.49, 35.81], [-2.19, 10.29, 34.86], [-4.32, 9.15, 34.51], [4.24, 5.04, 33.2], [2.14, 3.91, 32.94], [2.04, 7.74, 32.01], [-2.19, 11.32, 30.98], [2.06, 3.37, 30.7], [-0.05, 0.33, 48.45], [-4.33, 6.37, 48.29], [-0.05, 9.81, 47.45], [-0.05, 13.57, 46.38], [-4.33, 5.44, 46.14], [2.09, 8.36, 44.79], [-4.33, 7.2, 44.5], [-0.05, 10.96, 43.54], [2.09, 7.76, 42.58], [-4.34, 6.66, 42.21], [2.09, 9.54, 41.01], [-0.05, 8.43, 40.65], [-0.05, 12.22, 39.68], [2.09, 9.02, 38.71], [-0.05, 7.92, 38.35], [2.09, 10.8, 37.14], [-0.05, 9.69, 36.79], [-0.05, 13.48, 35.81], [2.08, 10.27, 34.88], [-0.05, 9.14, 34.5], [-4.34, 5.02, 33.25], [-0.08, 10.91, 32.92], [0.04, 0.78, 31.92], [2.12, 11.18, 31.14], [0.01, 10.31, 30.7], [-2.19, 7.32, 48.45], [-0.04, 6.37, 48.29], [-2.19, 2.82, 47.45], [-2.19, 6.58, 46.38], [-0.05, 5.44, 46.14], [-0.05, 1.37, 44.79], [-0.05, 7.2, 44.5], [-2.19, 3.97, 43.54], [-0.05, 0.77, 42.58], [-0.05, 6.66, 42.21], [-0.05, 2.54, 41.01], [4.24, 8.43, 40.65], [-2.19, 5.23, 39.68], [-0.05, 2.03, 38.71], [4.24, 7.92, 38.35], [-0.05, 3.8, 37.14], [-2.19, 2.7, 36.79], [-2.19, 6.49, 35.81], [-0.03, 3.25, 34.88], [4.22, 9.13, 34.53], [-0.04, 5.02, 33.31], [-2.2, 3.92, 33.06], [-2.14, 7.66, 32.07], [-0.08, 4.23, 31.17], [-2.19, 3.34, 30.81]], "relaxed_positions_A": [[0.73, 2.04, 7.55], [3.94, 4.96, 7.55], [-3.41, 9.76, 8.2], [-0.21, 11.22, 8.2], [3.42, 5.89, 9.43], [0.21, 1.11, 9.44], [1.1, 6.01, 9.5], [-2.12, 7.98, 9.51], [0.01, 11.47, 11.29], [-3.21, 9.52, 11.28], [3.96, 4.89, 11.3], [0.74, 2.11, 11.3], [0.72, 5.64, 13.47], [-2.5, 8.35, 13.47], [3.21, 5.96, 13.51], [-0.01, 8.03, 13.51], [-3.03, 9.37, 15.32], [0.18, 4.62, 15.32], [1.06, 2.51, 15.32], [-2.15, 11.48, 15.32], [-0.01, 8.03, 17.12], [3.21, 5.96, 17.12], [-2.5, 8.35, 17.16], [0.72, 5.64, 17.16], [0.72, 2.14, 19.33], [3.93, 4.86, 19.33], [-3.22, 9.46, 19.37], [-0.01, 11.53, 19.37], [3.4, 5.87, 21.17], [0.18, 1.12, 21.17], [1.06, 6.01, 21.17], [-2.15, 7.98, 21.17], [-0.01, 11.53, 22.97], [-3.22, 9.46, 22.97], [3.93, 4.86, 23.02], [0.72, 2.14, 23.02], [0.64, 5.56, 25.18], [-2.43, 8.29, 25.13], [3.07, 6.21, 25.05], [0.13, 8.05, 25.3], [-2.87, 9.43, 26.92], [0.33, 4.59, 27.1], [1.16, 2.44, 27.17], [-2.06, 11.57, 26.74], [-0.17, 6.73, 30.38], [4.07, 5.71, 29.16], [-2.26, 8.64, 28.85], [1.33, 5.7, 28.67], [0.73, 9.04, 7.55], [-2.49, 4.96, 7.55], [3.02, 9.76, 8.2], [-0.21, 4.23, 8.2], [-3.01, 5.89, 9.43], [0.21, 8.1, 9.44], [-5.33, 6.01, 9.5], [4.32, 7.98, 9.51], [0.01, 4.48, 11.29], [3.22, 9.52, 11.28], [-2.47, 4.89, 11.3], [0.74, 9.1, 11.3], [0.72, 12.63, 13.47], [3.93, 8.35, 13.47], [-3.22, 5.96, 13.51], [-0.01, 1.04, 13.51], [3.4, 9.37, 15.32], [0.18, 11.61, 15.32], [1.06, 9.5, 15.32], [-2.15, 4.49, 15.32], [-0.01, 1.04, 17.12], [-3.22, 5.96, 17.12], [3.93, 8.35, 17.16], [0.72, 12.63, 17.16], [0.72, 9.13, 19.33], [-2.5, 4.86, 19.33], [3.21, 9.46, 19.37], [-0.01, 4.53, 19.37], [-3.03, 5.87, 21.17], [0.18, 8.12, 21.17], [-5.37, 6.01, 21.17], [4.28, 7.98, 21.17], [-0.01, 4.53, 22.97], [3.21, 9.46, 22.97], [-2.5, 4.86, 23.02], [0.72, 9.13, 23.02], [0.99, 12.61, 25.08], [4.1, 8.48, 25.15], [-2.93, 5.82, 25.49], [0.15, 0.98, 25.27], [3.47, 9.39, 27.02], [0.27, 11.57, 26.83], [1.13, 9.47, 27.17], [-2.02, 4.47, 27.47], [0.07, 1.07, 29.16], [-3.78, 6.76, 29.78], [3.97, 8.22, 28.78], [0.62, 12.56, 28.75], [2.1, 7.26, 48.5], [4.24, 6.31, 48.34], [2.09, 2.76, 47.5], [2.1, 6.52, 46.43], [4.24, 5.38, 46.2], [-2.2, 8.3, 44.84], [4.24, 7.14, 44.55], [2.1, 3.91, 43.6], [-2.19, 7.7, 42.63], [4.24, 6.6, 42.26], [-2.19, 9.48, 41.06], [-4.34, 8.37, 40.7], [2.1, 5.17, 39.73], [-2.19, 8.96, 38.76], [-4.34, 7.86, 38.4], [-2.19, 10.74, 37.19], [2.09, 2.64, 36.84], [2.1, 6.43, 35.86], [-2.19, 10.23, 34.88], [-4.32, 9.12, 34.55], [4.24, 5.01, 33.25], [2.14, 3.89, 32.96], [2.03, 7.72, 32.06], [-2.19, 11.34, 31.0], [2.07, 3.42, 30.7], [-0.05, 0.27, 48.5], [-4.33, 6.31, 48.34], [-0.05, 9.75, 47.5], [-0.05, 13.51, 46.43], [-4.33, 5.38, 46.2], [2.09, 8.3, 44.84], [-4.33, 7.14, 44.55], [-0.05, 10.9, 43.6], [2.09, 7.7, 42.63], [-4.34, 6.6, 42.26], [2.09, 9.48, 41.06], [-0.05, 8.37, 40.7], [-0.05, 12.16, 39.73], [2.09, 8.96, 38.76], [-0.05, 7.86, 38.4], [2.09, 10.74, 37.19], [-0.05, 9.63, 36.84], [-0.05, 13.42, 35.86], [2.07, 10.22, 34.91], [-0.05, 9.1, 34.55], [-4.35, 4.99, 33.29], [-0.08, 10.87, 32.94], [0.05, 0.75, 31.96], [2.12, 11.22, 31.13], [-0.01, 10.32, 30.71], [-2.19, 7.26, 48.5], [-0.05, 6.31, 48.34], [-2.19, 2.76, 47.5], [-2.19, 6.52, 46.43], [-0.05, 5.38, 46.2], [-0.05, 1.31, 44.84], [-0.05, 7.14, 44.55], [-2.19, 3.91, 43.6], [-0.05, 0.71, 42.63], [-0.05, 6.6, 42.26], [-0.05, 2.48, 41.06], [4.24, 8.37, 40.7], [-2.19, 5.17, 39.73], [-0.05, 1.97, 38.76], [4.24, 7.86, 38.4], [-0.05, 3.74, 37.19], [-2.19, 2.64, 36.84], [-2.19, 6.43, 35.86], [-0.03, 3.2, 34.91], [4.22, 9.1, 34.56], [-0.04, 4.99, 33.35], [-2.2, 3.88, 33.06], [-2.21, 7.56, 32.07], [-0.08, 4.25, 31.17], [-2.2, 3.38, 30.8]], "largest_force_eV_per_A": 0.061}, "notes_on_the_results": {"warnings": ["In the slab of La₂O₂Te, the elements' potentials have shifted from the bulk's by amounts that differ by 0.33 eV, and their mean places its edges.", "The joined cell has rearranged, moving an atom of Ag in Ag₂GeS₃ by 2.0 Å, and another search could end elsewhere."]}, "run_times": ["structure search with the learned potential PET-MAD and D3 (171 atoms): 451 s on 16 vCPUs (Intel Xeon).", "r²SCAN+rVV10 potentials and edges of a bulk crystal in our DFT code, 2 runs (5 to 12 atoms): 6 to 7 s each on 16 vCPUs (AMD EPYC).", "HSE06 band edges of a bulk crystal in our DFT code, 2 runs (5 to 12 atoms): 14 to 17 s each on 16 vCPUs (AMD EPYC, Intel Xeon).", "r²SCAN+rVV10 relaxation of a slab in our DFT code, 3 runs (75 to 171 atoms): 108 to 937 s each on 16 vCPUs (AMD EPYC, Intel Xeon).", "r²SCAN+rVV10 single point of a slab in our DFT code, 3 runs (75 to 171 atoms): 31 to 197 s each on 16 vCPUs (AMD EPYC, Intel Xeon)."]}